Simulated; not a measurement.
{"formula": "Zr3Sb5", "space_group": "P-4n2", "property": "Bader charges", "method": {"name": "r²SCAN, with Bader's analysis of the density", "program": "our DFT code", "known_error": "In our tests on over 100 crystals, our DFT code's and VASP's mean charges of an element differed by 0.01 e in the median, and by about 0.3 e at most, in perchlorates, where our DFT code's match a calculation with all the electrons."}, "notes": ["A Bader charge is not an oxidation state: in a salt it's usually smaller, and in an alloy it also counts how the atoms share the space.", "Our own script averages the atoms' charges, and gives any maximum of the density on a bond between two like atoms of a non-metal or metalloid to those atoms.", "Electrons between the atoms, as in an electride, count as an atom's unless the density has a maximum there.", "The values leave out spin–orbit coupling."], "structure": {"cell": {"a": 6.826, "c": 16.584}, "sites": [["Zr", "2a", 0, 0, 0], ["Zr", "2c", 0, 0.5, 0.25], ["Zr", "4e", 0, 0, 0.3239], ["Zr", "4h", 0, 0.5, 0.5873], ["Sb", "4f", 0.338, 0.162, 0.25], ["Sb", "8i", 0.1542, 0.8126, 0.1533], ["Sb", "8i", 0.1572, 0.2711, 0.4463]], "relaxed_in": "r²SCAN", "starting_structure": "a guess, made by putting other elements into another crystal's structure, and relaxing or resizing it with learned potentials"}, "values": {"mean_charges_e": {"Zr": 1.39, "Sb": -0.84}, "mean_basin_volumes_Å3": {"Zr": 16.0, "Sb": 29.0}}, "ground_state": {"method": "r²SCAN", "program": "our DFT code", "energy_above_hull_meV_per_atom": 28, "magnetic_order": "none"}, "run_times": {"this_property": ["Our DFT code, r²SCAN single point with Bader charges (32 atoms, 150 k-points): 72 s on 16 vCPUs (Intel Xeon)."]}}